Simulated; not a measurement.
{"formula": "Fr2TlF5", "space_group": "P4/mmm", "property": "effective masses", "method": {"name": "r²SCAN without spin–orbit coupling or phonons, as the bare bands' conductivity masses, averaged over each edge's carriers at 300 K", "program": "The DFT code and BoltzTraP2 26.3.1"}, "notes": ["A carrier's mass is the harmonic mean over directions.", "The distance to the next band is the least at one k-point, among the states within 0.1 eV of the edge.", "Spin–orbit coupling on its heavy atoms can change the masses markedly.", "Values are capped at 50 mₑ. A heavier mass is only rough, and the interpolation's noise can make it far too light.", "The remaining notes are on the crystal's structure and ground state.", "Nearly all the compounds of Fr from which the hull is built are copies of like elements' compounds, so a missing competing phase is likelier than usual.", "The gap of a halide in r²SCAN is typically 25 to 35% too narrow, by our tests."], "caution": "Some of these results are doubtful; see the notes after them.", "values": {"electron_mass_mₑ": 0.83, "electron_masses_by_direction_mₑ": {"in the ab plane": 0.95, "along c": 0.66}, "electron_density_of_states_mass_mₑ": 0.81, "effective_density_of_conduction_states_at_300_K_per_cm3": 1.8e+19, "conduction_bottom_at": "Γ", "distance_to_the_next_conduction_band_eV": 3.16, "hole_mass_mₑ": 12, "hole_masses_by_direction_mₑ": {"in the ab plane": 7.8, "along c": "over 50"}, "hole_density_of_states_mass_mₑ": 14, "effective_density_of_valence_states_at_300_K_per_cm3": 1.3e+21, "valence_top_at": "Z", "distance_to_the_next_valence_band_eV": 0.33}, "structure": {"cell": {"a": 6.774, "c": 4.464}, "sites": [["Fr", "2e", 0, 0.5, 0.5], ["Tl", "1a", 0, 0, 0], ["F", "1b", 0, 0, 0.5], ["F", "4j", 0.223, 0.223, 0]], "relaxed_in": "r²SCAN", "starting_structure": "a guess, made by putting other elements into another crystal's structure, with its cell estimated from like compounds, by learned potentials and a fit to DFT's volumes"}, "ground_state": {"method": "r²SCAN", "program": "dft", "energy_above_hull_meV_per_atom": 0, "magnetic_order": "none"}, "notes_on_the_results": {"notes": ["The valence band comes within 0.02 eV of its top at Γ too.", "Holes, whose edge lies at Z: 7.77 mₑ in the ab plane and 410 along c, with a harmonic mean of 11.5. Their band comes within 0.02 eV of that edge at Γ, where the gap counts as direct. Their density-of-states mass, with all bands and valleys, is 13.8 mₑ. At the edge's own wavevector, the next band lies 0.47 eV lower. Among the states within 0.1 eV of the edge, that vertical distance falls to about 0.33 eV."], "on_the_method": {"known_error": "We have no test on bands as narrow as its holes', whose masses depend strongly on the functional, and whose real carriers often hop as small polarons, while in our tests the electrons' masses of 12 semiconductors were 8% off HSE06's."}}, "run_times": {"this_property": ["r²SCAN single point with band energies, 2 runs (8 atoms, 48 k-points): 12 s (bands at 36 k-points) and 22 s (bands at 50 k-points) on 4 vCPUs (Intel Xeon).", "r²SCAN single point with band energies, 3 runs (8 atoms, 48 k-points): from 9 s (bands at 145 k-points) to 26 s (bands at 320 k-points) on 16 vCPUs (Intel Xeon), summing to 52 s.", "BoltzTraP2, band interpolation and Boltzmann transport (8 atoms, 3 bands, 199 irreducible k-points): 3 s on 4 vCPUs (AMD EPYC).", "Together these used 16 vCPU-minutes."]}}